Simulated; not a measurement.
{"material": "R-3c Ti₂O₃(11-20) on P3₁21 Te(10-10)", "family": "metals on semiconductors and insulators", "design": {"substrate": "Te", "film": "Ti2O3", "fit": 1}, "method": "One abrupt interface between two stoichiometric slabs in vacuum, at 0 K, with the film strained to the substrate. Each crystal was relaxed beforehand in r²SCAN+rVV10 in VASP. The learned potential PET-MAD ranked its faces and endings, and with D3 chose the arrangement, and but for a ferromagnet set the film's thinning and inner displacements and each slab's far face, which DFT holds as they are. r²SCAN+rVV10 in our DFT code (PAW, 480 eV, dipole correction) relaxed up to 6 Å on each side of the interface, and the same atoms of each slab alone, for up to three pairs of endings. The values are those of the pair with the highest work of separation less what its two cuts cost in the potential. Band edges are those of the unstrained bulk crystals in HSE06, plus any spin–orbit shift from r²SCAN in VASP, lined up by the atoms' potentials in each slab's middle, and followed to the interface along any field there.", "check_against_measurements": {"summary": "The barriers were compared with published measurements on 249 pairs, whatever face was measured and with a pair's two barriers related by its measured gap, and were 0.45 eV off for electrons and 0.53 for holes (root mean square), with the largest misses on wide gaps. Their differences between two substrates under one metal beat predicting none, though for electrons only narrowly without the gaps of over 5 eV, but those between two metals on one substrate didn't: they were 0.44 eV off against 0.38, though 70% of those measured at 0.2 eV or more had the right sign. The works were compared with those of 62 pairs, mostly from liquid drops on ceramics or glass and then raised by 28% (the median by which the solid metals' calculated surface energies exceed their liquids' measured surface tensions), and were 0.76 J/m² too high on average, most of all on nitrides, SiC and diamond, and their differences were worse than predicting none (1.04 against 0.54 J/m²). The dipole is unchecked. Where two metals' barriers were calculated to differ by 0.65 eV or more, the measured difference was typically a third of that, so a ranking of metals is the calculation's, and may not hold in real contacts. The 25 electron barriers that were calculated at 0.6 eV or less, with 1.5 eV or more for holes, were 0.5 eV too low on average. About a fifth of the library was added after this comparison: most of its magnets, ordered alloys and semimetals, every crystal of over 24 atoms, and those with Pr, Nd or a noble gas. Eleven electron barriers with those metals, seven of them Cr's, were then 0.77 eV off, or 0.43 without Cr on BN, which was 2.2 eV too low. Three more were stopped unfinished.", "properties": {"electron barrier": {"bar": "missed, with an error in a change of substrate of 0.63 eV, against a bar of 0.40 and 1.31 for predicting no change", "least_change_taken_as_resolved": "0.65 eV"}, "hole barrier": {"bar": "missed, with an error in a change of substrate of 0.80 eV, against a bar of 0.40 and 1.71 for predicting no change", "least_change_taken_as_resolved": "0.8 eV"}}, "failed": {"a barrier's change between two metals on one substrate": "an error of 0.44 eV, against a bar of 0.40 and 0.38 for predicting no change", "work of separation": "an error in a change of 1.04 J/m², against a bar of 0.45 and 0.54 for predicting no change"}}, "known_limit": "Against measurements of liquid metals on crystals with a gap, this method's works of separation did worse than predicting no change. They are those of ideal, clean faces, and can be many times the measured ones, above all on diamond, SiC and nitrides.", "warnings": ["Nothing tests whether the two crystals would react, or whether this interface could be grown. Other faces, endings or oxygen contents can give very different values."], "caution": "Some of these results are doubtful; see the notes after them.", "substrate": {"formula": "Te", "space_group": "P3_121", "lattice_lengths_A": [4.467, 4.467, 5.95], "face": "(10-10)", "cells_in_the_ending": 1, "outer_planes_before_relaxing": "Te, Te at 1.0 Å, Te at 2.1 Å", "hse06_gap_eV": 0.41, "spin_orbit_coupling_included": true, "bare_ionisation_energy_eV": 4.7, "bare_electron_affinity_eV": 4.29}, "film": {"formula": "Ti2O3", "space_group": "R-3c", "lattice_lengths_A": [5.09, 5.09, 13.769], "face": "(11-20)", "cells_in_the_ending": 1, "outer_planes_before_relaxing": "O₃, Ti₄ at 0.9 Å, O₃ at 1.8 Å, O₃ at 2.6 Å", "bare_work_function_eV": 3.83}, "fit": "2 cells of Ti₂O₃(11-20) on 3 of Te(10-10), with [2-201] along [1-21-3], in 79.7 Å² and 154 atoms; the film is strained by +1.2% and −2.7% in the plane and +1.0% along its normal", "values": {"electron_barrier_eV": 0.26, "hole_barrier_eV": 0.16, "work_of_separation_J_per_m2": 0.65, "shortest_distance_across_A": 2.65, "interface_dipole_eV": -0.72}, "standard_errors": {}, "definitions": {"electron_barrier_eV": "The substrate's conduction edge less the Fermi level.", "hole_barrier_eV": "The Fermi level less the substrate's valence edge.", "work_of_separation_J_per_m2": "The energy to part the interface into two relaxed slabs, with the film still strained.", "shortest_distance_across_A": "The shortest distance between an atom of the substrate and one of the film.", "interface_dipole_eV": "How far joining raises the film's levels against the substrate's, from where a common vacuum level puts them."}, "search": ["the learned potential PET-MAD, with D3's dispersion, relaxed 32 placings, and has a work of separation of 0.95 J/m² for this one", "Te ends, before relaxing and in one cell of its face, in Te, Te at 1.0 Å, Te at 2.1 Å", "Ti₂O₃ ends, before relaxing and in one cell of its face, in O₃, Ti₄ at 0.9 Å, O₃ at 1.8 Å, O₃ at 2.6 Å"], "other_endings": [], "bonding": "shortest distance across 2.65 Å (O–Te, the film's atom first); contacts within 1.17 times their covalent radii and 0.7 Å of both atoms' shortest: Ti–Te 10.0 per nm² at 2.69–3.00 Å", "structure": {"cell_A": [[4.467, 5.95, 0.0], [-8.933, 5.95, 0.0], [0.0, 0.0, 50.4]], "symbols": "Te Te Te Te Te Te Te Te Te Te Te Te Te Te Te Te Te Te Te Te Te Te Te Te Te Te Te Te Te Te Te Te Te Te Te Te Te Te Te Te Te Te Te Te Te Te Te Te Te Te Te Te Te Te O O O Ti Ti Ti Ti O O O O O O Ti Ti Ti Ti O O O O O O Ti Ti Ti Ti O O O O O O Ti Ti Ti Ti O O O O O O Ti Ti Ti Ti O O O O O O Ti Ti Ti Ti O O O O O O Ti Ti Ti Ti O O O O O O Ti Ti Ti Ti O O O O O O Ti Ti Ti Ti O O O O O O Ti Ti Ti Ti O O O", "substrate_atoms": 54, "positions_from_the_learned_potential_A": [[-1.72, 5.84, 7.58], [-3.4, 7.85, 8.5], [-1.65, 9.83, 9.61], [-3.89, 5.94, 11.5], [-1.18, 7.93, 12.52], [-3.87, 9.92, 13.54], [-1.64, 5.95, 15.36], [-3.42, 7.93, 16.39], [-1.64, 9.92, 17.41], [-3.87, 5.95, 19.23], [-1.18, 7.93, 20.25], [-3.87, 9.92, 21.28], [-1.64, 5.95, 23.1], [-3.42, 7.93, 24.12], [-1.62, 9.93, 25.29], [-4.02, 6.15, 26.77], [-0.77, 7.18, 28.84], [-4.33, 8.86, 29.43], [-6.18, 5.84, 7.58], [1.07, 1.9, 8.5], [2.82, 3.88, 9.61], [-8.36, 5.94, 11.5], [-5.65, 7.93, 12.52], [0.59, 3.97, 13.54], [-6.11, 5.95, 15.36], [1.05, 1.98, 16.39], [2.83, 3.97, 17.41], [-8.34, 5.95, 19.23], [-5.65, 7.93, 20.25], [0.59, 3.97, 21.28], [-6.11, 5.95, 23.1], [1.05, 1.98, 24.12], [2.86, 3.97, 25.18], [-3.61, 11.16, 26.88], [-6.18, 7.57, 27.71], [-0.37, 3.86, 28.95], [2.75, 5.84, 7.58], [1.07, 7.85, 8.5], [-1.65, 3.88, 9.61], [0.57, 5.94, 11.5], [-1.18, 1.98, 12.52], [-3.87, 3.97, 13.54], [2.83, 5.95, 15.36], [1.05, 7.93, 16.39], [-1.64, 3.97, 17.41], [0.59, 5.95, 19.23], [-1.18, 1.98, 20.25], [-3.87, 3.97, 21.28], [2.83, 5.95, 23.1], [1.05, 7.93, 24.12], [-1.67, 4.0, 25.19], [1.02, 5.83, 27.14], [-0.38, 0.94, 29.22], [-4.61, 4.0, 29.11], [-4.7, 8.42, 42.82], [-0.22, 2.37, 42.66], [-4.73, 11.5, 42.66], [-5.49, 9.89, 41.99], [3.01, 6.91, 41.8], [0.55, 3.98, 41.99], [-7.95, 6.95, 41.79], [-6.97, 8.56, 41.16], [2.02, 5.3, 41.16], [-6.94, 5.45, 40.99], [-0.24, 0.98, 40.26], [-4.71, 9.82, 40.2], [-0.23, 4.05, 40.2], [-1.23, 2.5, 39.33], [-5.99, 8.43, 39.39], [-3.71, 11.36, 39.33], [1.05, 5.44, 39.4], [2.01, 6.98, 38.56], [-6.95, 6.89, 38.56], [2.0, 3.96, 38.43], [-4.7, 8.42, 37.77], [-0.24, 2.39, 37.62], [-4.71, 11.49, 37.62], [-5.65, 9.92, 36.81], [2.95, 6.93, 36.8], [0.72, 3.95, 36.81], [-7.89, 6.94, 36.81], [-6.94, 8.51, 36.02], [1.99, 5.36, 36.01], [-6.94, 5.45, 35.85], [-0.24, 0.98, 35.19], [-4.7, 9.83, 35.06], [-0.25, 4.02, 35.07], [-1.16, 2.46, 34.21], [-6.04, 8.43, 34.27], [-3.77, 11.4, 34.21], [1.07, 5.41, 34.25], [2.0, 6.99, 33.5], [-6.96, 6.86, 33.48], [1.97, 3.93, 33.37], [-4.73, 8.45, 32.75], [-0.28, 2.32, 32.46], [-4.72, 11.48, 32.46], [-5.6, 9.82, 31.61], [2.77, 6.88, 31.61], [0.6, 3.95, 31.53], [-7.82, 6.9, 31.6], [-6.99, 8.54, 31.14], [1.96, 5.24, 31.09], [-2.58, 2.37, 31.04], [-0.24, 5.45, 42.82], [-4.68, 5.34, 42.66], [-0.26, 8.52, 42.66], [-1.02, 6.91, 41.99], [-1.46, 9.89, 41.8], [-3.92, 6.96, 41.99], [-3.49, 3.98, 41.79], [-2.5, 5.59, 41.16], [-2.44, 8.28, 41.16], [-2.47, 2.47, 40.99], [-4.7, 3.96, 40.26], [-0.24, 6.84, 40.2], [-4.7, 7.03, 40.2], [-5.69, 5.48, 39.33], [-1.53, 5.45, 39.39], [0.75, 8.38, 39.33], [-3.41, 8.41, 39.4], [-2.46, 9.95, 38.56], [-2.49, 3.91, 38.56], [-2.47, 6.93, 38.43], [-0.24, 5.44, 37.77], [-4.7, 5.36, 37.62], [-0.24, 8.51, 37.62], [-1.19, 6.94, 36.81], [-1.52, 9.9, 36.8], [-3.75, 6.93, 36.81], [-3.42, 3.97, 36.81], [-2.47, 5.53, 36.0], [-2.47, 8.34, 36.01], [-2.47, 2.47, 35.84], [-4.7, 3.96, 35.19], [-0.23, 6.83, 35.05], [-4.71, 7.05, 35.06], [-5.62, 5.46, 34.23], [-1.52, 5.42, 34.26], [0.69, 8.42, 34.22], [-3.4, 8.47, 34.27], [-2.45, 10.03, 33.48], [-2.47, 3.86, 33.48], [-2.44, 6.95, 33.37], [-0.23, 5.4, 32.65], [-4.63, 5.34, 32.54], [-0.24, 8.6, 32.54], [-1.19, 6.94, 31.7], [-6.0, 4.07, 31.61], [-3.7, 7.01, 31.74], [-3.3, 3.96, 31.58], [-2.47, 5.59, 31.08], [-2.41, 8.4, 31.22], [-6.82, 5.56, 30.97]], "relaxed_positions_A": [[-1.72, 5.84, 7.58], [-3.4, 7.85, 8.5], [-1.65, 9.83, 9.61], [-3.89, 5.94, 11.5], [-1.18, 7.93, 12.52], [-3.87, 9.92, 13.54], [-1.64, 5.95, 15.36], [-3.42, 7.93, 16.39], [-1.64, 9.92, 17.41], [-3.87, 5.95, 19.23], [-1.18, 7.93, 20.25], [-3.87, 9.92, 21.28], [-1.64, 5.95, 23.1], [-3.42, 7.93, 24.12], [-1.61, 10.01, 25.25], [-4.05, 6.17, 26.71], [-0.75, 7.26, 28.8], [-4.27, 8.76, 29.46], [-6.18, 5.84, 7.58], [1.07, 1.9, 8.5], [2.82, 3.88, 9.61], [-8.36, 5.94, 11.5], [-5.65, 7.93, 12.52], [0.59, 3.97, 13.54], [-6.11, 5.95, 15.36], [1.05, 1.98, 16.39], [2.83, 3.97, 17.41], [-8.34, 5.95, 19.23], [-5.65, 7.93, 20.25], [0.59, 3.97, 21.28], [-6.11, 5.95, 23.1], [1.05, 1.98, 24.12], [2.91, 3.96, 25.2], [-3.59, 11.17, 26.9], [-6.18, 7.65, 27.71], [-0.04, 3.74, 28.78], [2.75, 5.84, 7.58], [1.07, 7.85, 8.5], [-1.65, 3.88, 9.61], [0.57, 5.94, 11.5], [-1.18, 1.98, 12.52], [-3.87, 3.97, 13.54], [2.83, 5.95, 15.36], [1.05, 7.93, 16.39], [-1.64, 3.97, 17.41], [0.59, 5.95, 19.23], [-1.18, 1.98, 20.25], [-3.87, 3.97, 21.28], [2.83, 5.95, 23.1], [1.05, 7.93, 24.12], [-1.62, 3.99, 25.12], [1.08, 5.93, 27.22], [-0.35, 0.79, 29.29], [-4.55, 4.03, 29.11], [-4.64, 8.43, 42.84], [-0.16, 2.37, 42.68], [-4.67, 11.5, 42.68], [-5.43, 9.89, 42.01], [3.07, 6.92, 41.82], [0.61, 3.99, 42.01], [-7.89, 6.95, 41.81], [-6.91, 8.56, 41.18], [2.08, 5.3, 41.19], [-6.88, 5.45, 41.01], [-0.18, 0.98, 40.29], [-4.65, 9.82, 40.22], [-0.17, 4.05, 40.22], [-1.17, 2.51, 39.35], [-5.93, 8.43, 39.42], [-3.65, 11.36, 39.35], [1.11, 5.44, 39.42], [2.07, 6.98, 38.58], [-6.9, 6.89, 38.58], [2.06, 3.96, 38.45], [-4.65, 8.42, 37.79], [-0.18, 2.39, 37.64], [-4.65, 11.49, 37.64], [-5.6, 9.92, 36.83], [3.01, 6.93, 36.83], [0.78, 3.95, 36.83], [-7.83, 6.94, 36.83], [-6.87, 8.5, 36.05], [2.05, 5.36, 36.03], [-6.88, 5.45, 35.88], [-0.18, 0.98, 35.22], [-4.65, 9.83, 35.09], [-0.18, 4.02, 35.08], [-1.11, 2.45, 34.23], [-5.97, 8.42, 34.29], [-3.73, 11.4, 34.25], [1.11, 5.42, 34.26], [2.05, 7.0, 33.52], [-6.89, 6.84, 33.53], [2.03, 3.92, 33.36], [-4.66, 8.46, 32.76], [-0.19, 2.32, 32.51], [-4.65, 11.47, 32.52], [-5.58, 9.86, 31.65], [2.84, 6.91, 31.65], [0.75, 3.93, 31.6], [-7.72, 6.89, 31.64], [-6.89, 8.48, 31.14], [1.97, 5.29, 31.14], [-2.44, 2.45, 31.06], [-0.18, 5.45, 42.84], [-4.62, 5.34, 42.68], [-0.2, 8.52, 42.68], [-0.96, 6.91, 42.01], [-1.4, 9.89, 41.82], [-3.86, 6.96, 42.01], [-3.43, 3.98, 41.81], [-2.44, 5.59, 41.18], [-2.39, 8.28, 41.19], [-2.41, 2.47, 41.01], [-4.64, 3.96, 40.29], [-0.19, 6.84, 40.22], [-4.64, 7.03, 40.22], [-5.63, 5.48, 39.35], [-1.47, 5.45, 39.42], [0.81, 8.39, 39.35], [-3.35, 8.41, 39.42], [-2.4, 9.96, 38.58], [-2.43, 3.91, 38.58], [-2.41, 6.93, 38.45], [-0.18, 5.45, 37.79], [-4.64, 5.36, 37.64], [-0.18, 8.51, 37.64], [-1.13, 6.94, 36.83], [-1.46, 9.9, 36.83], [-3.69, 6.93, 36.83], [-3.36, 3.97, 36.83], [-2.4, 5.53, 36.04], [-2.41, 8.34, 36.05], [-2.41, 2.47, 35.89], [-4.64, 3.97, 35.23], [-0.17, 6.84, 35.08], [-4.63, 7.04, 35.08], [-5.56, 5.46, 34.26], [-1.46, 5.42, 34.28], [0.76, 8.43, 34.25], [-3.33, 8.46, 34.29], [-2.38, 10.02, 33.52], [-2.41, 3.87, 33.51], [-2.38, 6.96, 33.39], [-0.2, 5.4, 32.68], [-4.56, 5.38, 32.56], [-0.15, 8.55, 32.55], [-1.14, 6.93, 31.75], [-5.94, 4.03, 31.7], [-3.67, 7.01, 31.76], [-3.22, 3.99, 31.62], [-2.41, 5.62, 31.05], [-2.33, 8.38, 31.22], [-6.76, 5.52, 31.03]], "largest_force_eV_per_A": 0.1}, "notes_on_the_results": {"warnings": ["The interface has rearranged, moving an atom of Te in Te by 2.0 Å. The work includes that, and another search could end elsewhere."]}, "run_times": ["structure search with the learned potential PET-MAD and D3 (154 atoms): 236 s on 16 vCPUs (AMD EPYC).", "r²SCAN+rVV10 potentials and edges of a bulk crystal in our DFT code (3 atoms): 4 s on 16 vCPUs (AMD EPYC).", "HSE06 band edges of a bulk crystal in our DFT code (3 atoms): 7 s on 16 vCPUs (AMD EPYC).", "r²SCAN+rVV10 relaxation of a slab in our DFT code, 3 runs (54 to 154 atoms): 62 to 960 s each on 16 vCPUs (AMD EPYC, Intel Xeon).", "r²SCAN+rVV10 single point of a slab in our DFT code, 3 runs (54 to 154 atoms): 63 to 401 s each on 16 vCPUs (AMD EPYC, Intel Xeon)."]}